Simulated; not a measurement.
{"formula": "MgRh6Ir", "space_group": "Fm-3m", "property": "plasma frequency and Fermi velocity", "method": {"name": "r²SCAN", "program": "The DFT code and BoltzTraP2 26.3.1", "known_error": "In our tests on 28 metals, its plasma frequencies missed the measured ones by 13% in the median and were mostly too high, most of all in the magnets Fe and FeSn, at 1.7 and 2.6 times the measured."}, "notes": ["BoltzTraP2 interpolated the bands from 413 irreducible k-points. The sums over the Fermi surface are at 300 K, without spin–orbit coupling. The plasma frequency is Drude's, unscreened. All electrons are taken to have one mean free path λ, which isn't calculated. Correlations that make electrons heavier are left out."], "structure": {"cell": {"a": 7.633}, "sites": [["Mg", "4a", 0, 0, 0], ["Rh", "24d", 0, 0.25, 0.25], ["Ir", "4b", 0.5, 0.5, 0.5]], "relaxed_in": "r²SCAN", "starting_structure": "a guess, made by putting other elements into another crystal's structure, and relaxing or resizing it with learned potentials"}, "values": {"plasma_frequency_eV": 7.46, "rms_fermi_velocity_1e5_m_per_s": 5.9, "resistivity_times_mean_free_path_1e-16_ohm_m2": 5.53}, "ground_state": {"method": "r²SCAN", "program": "dft", "energy_above_hull_meV_per_atom": 0, "magnetic_order": "none"}, "notes_on_the_results": {"notes": ["On their own k-mesh, these sums have 0.85 states per eV and atom at the Fermi level."]}, "run_times": {"this_property": ["r²SCAN single point with band energies, 3 runs (8 atoms, 432 k-points): from 7 s (bands at 35 k-points) to 16 s (bands at 165 k-points) on 4 vCPUs (AMD EPYC), summing to 33 s.", "r²SCAN single point with band energies, 4 runs (8 atoms, 432 k-points): from 10 s (bands at 413 k-points) to 12 s (bands at 320 k-points) on 16 vCPUs (AMD EPYC), summing to 46 s.", "BoltzTraP2, band interpolation and Boltzmann transport, 4 runs (8 atoms, 15 bands): from 16 s (35 irreducible k-points) to 25 s (413 irreducible k-points) on 4 vCPUs (AMD EPYC), summing to 80 s.", "Together these used 20 vCPU-minutes."]}}